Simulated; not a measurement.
{"subject": "Segregation of P to the Σ13 (431)[-111] symmetric tilt boundary of Mo (bcc)", "series": ["Guests at the Σ13 (431)[-111] symmetric tilt boundary of Mo (bcc), in which the guest changes", "P at the grain boundaries of Mo (bcc), in which the boundary changes", "P at the Σ13 (431)[-111] symmetric tilt boundary of bcc metals, in which the host changes"], "method": "Plane-wave PAW r²SCAN, at a cutoff of 450 eV, with no spin–orbit coupling, zero-point energy or entropy. The periodic cell has 160 sites and one guest for every 1.01 nm² of the boundary, 10.3 Å from its images. Its size is fixed, and its second boundary, whose atoms are held, is 12.6 Å away. The learned potential PET-MAD proposed forms at the boundary from 60 starts. r²SCAN relaxed 7 of those forms, mostly the likeliest to be lowest. The perfect crystal, in a cell of 128 sites, was searched likewise. The starts had the guest both on sites and in holes, and an atom that it replaces goes to the perfect crystal. A guest beside a vacancy wasn't tried, and a large one may lie lower there. Relaxations ran to 0.015 eV/Å, looser than the program's default, on 4 k-points with a Gaussian smearing of 0.25 eV. Each energy is a single point on 24 k-points, at a smearing of 0.15 eV, with a search for lower electronic states, extrapolated to no smearing. In those the program solves a few k-points and interpolates to the rest, which isn't its default, and the search's trials take a coarser mesh. The other cells' meshes are about as dense. The other methods are such single points on r²SCAN's lowest structures, scaled to their own volume of Mo: PBEsol (300 eV, lengths × 0.9932) and RPBE (300 eV, lengths × 1.008). Neighbours are an element's atoms up to 1.25 times as far as its nearest. A segregation energy is a form's energy less that of the guest's lowest form in the perfect crystal, so a negative one means that the boundary binds it. Whether the guest would dissolve or precipitate isn't tested.", "known_errors": "In our tests on 14 cases in metals, twice the area moved the lowest segregation energy by 0.04 eV on average (6% of the mean size, and at most 0.20 eV), and the change in the work of separation by 0.05 eV on average (5% of the mean size, and at most 0.39 eV). Harder searches on other potentials found a form over 0.05 eV lower, in the bulk or at the boundary, in none of 40 random cases, and on the faces in 1 of 40.", "lab_check": "This sort missed its lab check, of segregation energies in metals. Differences between guests' enthalpies in one metal were off by 0.43 eV, or 139% of their measured size. The median of three of our higher-energy boundaries stood for a polycrystal. Ours is the lowest site's energy at 0 K, while a measurement is made hot, and averages over many sites.", "clean_boundary": {"method": "r²SCAN", "crystal": "bcc", "sigma": 13, "disorientation_deg": 27.8, "energy_J_m2": 1.931, "excess_volume_A": 0.25, "work_of_separation_J_m2": 4.53, "roomiest_hole_radius_A": 2.06, "roomiest_hole_radius_in_the_bulk_A": 1.76, "repeat_in_coincidence_cells": 1, "found_by": "A search of 2,399 trials on interatomic potentials, ranked by the learned PET-MAD, varied the grains' slide, the boundary's number of atoms and its repeat, at the crystal's composition. r²SCAN relaxed the lowest candidates, and this is the lowest of those that ended soundly, or the simplest that ties with it."}, "in_the_perfect_crystal": [{"form": "in place of Mo", "r²SCAN": {"site_without_the_guest": {"neighbours": "14 Mo at a mean 2.91 Å", "Voronoi_volume_A3": 15.6}, "guest_to_neighbours_A": {"Mo": [2.72, 2.72, 2.72, 2.72, 2.72, 2.72, 2.72, 2.72, 3.14, 3.14, 3.14, 3.14, 3.14, 3.14]}, "guest_Voronoi_volume_A3": 15.5, "largest_move_of_the_host_A": 0.01, "guest_Bader_charge_e": -1.04}}], "at_the_boundary": [{"form": "in place of Mo, 0.6 Å from the plane (the tightest site)", "such_places_per_nm2": 7.9, "r²SCAN": {"site_without_the_guest": {"neighbours": "10 Mo at a mean 2.78 Å", "Voronoi_volume_A3": 15.5}, "guest_to_neighbours_A": {"Mo": [2.41, 2.43, 2.57, 2.59, 2.71, 2.72, 2.87, 2.9, 2.97]}, "guest_Voronoi_volume_A3": 14.6, "largest_move_of_the_host_A": 0.16, "guest_Bader_charge_e": -1.14, "segregation_energy_eV": -1.5}}, {"form": "interstitial, 0.6 Å from the plane", "such_places_per_nm2": 7.9, "r²SCAN": {"nearest_site_of_the_clean_cell_A": 1.92, "guest_to_neighbours_A": {"Mo": [2.31, 2.31, 2.42, 2.45, 2.46, 2.48, 2.49]}, "guest_Voronoi_volume_A3": 13.0, "largest_move_of_the_host_A": 0.41, "guest_Bader_charge_e": -1.14, "segregation_energy_eV": -1.16}}, {"form": "in place of Mo, 1.7 Å from the plane", "such_places_per_nm2": 7.9, "r²SCAN": {"site_without_the_guest": {"neighbours": "9 Mo at a mean 2.78 Å", "Voronoi_volume_A3": 16.4}, "guest_off_that_site_A": 0.33, "guest_to_neighbours_A": {"Mo": [2.44, 2.47, 2.49, 2.67, 2.71, 2.71, 2.8, 2.86, 3.01, 3.03]}, "guest_Voronoi_volume_A3": 15.1, "largest_move_of_the_host_A": 0.37, "guest_Bader_charge_e": -1.1, "segregation_energy_eV": -1.14}}, {"form": "in place of Mo, 2.3 Å from the plane", "such_places_per_nm2": 7.9, "r²SCAN": {"site_without_the_guest": {"neighbours": "11 Mo at a mean 2.84 Å", "Voronoi_volume_A3": 16.2}, "guest_to_neighbours_A": {"Mo": [2.51, 2.55, 2.62, 2.66, 2.7, 2.74, 2.79, 2.9, 2.99, 3.07, 3.11]}, "guest_Voronoi_volume_A3": 15.5, "largest_move_of_the_host_A": 0.18, "guest_Bader_charge_e": -1.04, "segregation_energy_eV": -0.73}}, {"form": "in place of Mo, 0.9 Å from the plane (the roomiest site)", "such_places_per_nm2": 7.9, "r²SCAN": {"site_without_the_guest": {"neighbours": "12 Mo at a mean 2.95 Å", "Voronoi_volume_A3": 17.7}, "guest_off_that_site_A": 0.38, "guest_to_neighbours_A": {"Mo": [2.55, 2.63, 2.65, 2.68, 2.75, 2.76, 2.78, 2.89, 3.01, 3.1, 3.18]}, "guest_Voronoi_volume_A3": 16.5, "largest_move_of_the_host_A": 0.28, "guest_Bader_charge_e": -1.01, "segregation_energy_eV": -0.33}}, {"form": "interstitial, 1.5 Å from the plane", "such_places_per_nm2": 7.9, "r²SCAN": {"nearest_site_of_the_clean_cell_A": 0.97, "guest_to_neighbours_A": {"Mo": [2.22, 2.28, 2.4, 2.57, 2.65, 2.68]}, "guest_Voronoi_volume_A3": 13.4, "largest_move_of_the_host_A": 1.29, "guest_Bader_charge_e": -1.03, "segregation_energy_eV": -0.16}}], "lowest_form": {"segregation_energy_eV": {"r²SCAN": -1.5, "PBEsol": -1.38, "RPBE": -1.38}, "agreement": "The methods agree on the sign. In r²SCAN, PBEsol and RPBE the boundary binds the guest. They span 0.12 eV, or 8% of the largest."}, "cohesion": {"method": "The cell is parted at the weakest cut that was found for the clean boundary (others may be as weak) by 13 Å of vacuum, with a dipole correction, and relaxed. The change in the work of separation is the guest's energy on the faces less that in its lowest form at the boundary (Rice and Wang's measure), so a positive one strengthens it and a negative one embrittles it. This is ideal brittle parting, with no plasticity, and it matters only as far as the guest gathers there. r²SCAN relaxed 3 of the potential's forms on the faces.", "lab_check": "This sort passed its lab check, of the sign of a guest's effect on cohesion in metals. Most of those measurements are loose, and the size of the change is unchecked.", "with_the_guest_in_its_lowest_form_on_or_just_under_either_face": {"form": "in place of Mo, in the outermost plane of a face", "r²SCAN": {"site_without_the_guest": {"neighbours": "8 Mo at a mean 2.80 Å"}, "guest_to_neighbours_A": {"Mo": [2.52, 2.6, 2.61, 2.64, 2.65, 2.96, 3.0, 3.03]}, "largest_move_of_the_host_A": 0.14, "guest_Bader_charge_e": -1.02, "change_in_work_function_eV": -0.03, "segregation_energy_eV": -2.79}, "change_in_work_of_separation_eV_per_guest": {"r²SCAN": -1.28, "PBEsol": -1.13, "RPBE": -1.19}, "at_this_coverage": {"r²SCAN": {"J_m2": -0.2, "percent_of_the_clean_work": -4.5}}, "agreement": "The methods agree on the sign. In r²SCAN, PBEsol and RPBE it lowers the work of separation of the boundary. They span 0.15 eV, or 12% of the largest."}, "with_the_guest_left_where_that_cut_finds_it": "the same form"}, "structure": {"about": "The lowest form at the boundary, relaxed in r²SCAN, in Å, from the guest outwards. The boundary is normal to z.", "cell": [[10.915, 0.0, 0.0], [-4.548, 9.276, 0.0], [0.0, 0.0, 25.211]], "atoms": "P 0.00 0.00 0.00; Mo -0.61 -0.51 2.27; Mo 0.78 1.69 -1.56; Mo -1.01 -0.84 -2.21; Mo 0.75 -2.48 -0.12; Mo -2.70 0.00 0.08; Mo 2.71 0.03 0.11; Mo 1.69 -0.83 -2.17; Mo 1.27 2.13 1.50; Mo -1.44 2.12 1.51; Mo -1.95 1.71 -1.59; Mo -1.99 -2.56 -0.18; Mo 2.11 -0.52 2.44; Mo -0.13 0.97 -4.04; Mo -3.36 -0.51 2.41; Mo 0.38 -2.90 3.02; Mo 3.52 1.71 -1.59; Mo -0.23 4.11 -0.98; Mo -0.16 -3.30 -2.73; Mo 3.50 -2.52 -0.18; Mo 0.33 1.33 4.11; Mo -3.75 -0.84 -2.22; Mo 4.01 2.12 1.61; Mo -2.34 -2.91 3.04; Mo -0.42 -4.62 1.33; Mo 2.59 0.98 -4.04; Mo 2.50 4.11 -0.99; Mo -2.37 1.32 4.12; Mo 0.79 -1.53 -4.64; Mo -4.19 2.11 1.58; Mo 2.57 -3.29 -2.72; Mo -1.04 3.48 -3.43; Mo 4.44 -0.83 -2.21; Mo -2.85 0.97 -4.05; Mo 1.26 -1.15 4.85; Mo -2.88 -3.30 -2.74; Mo 1.69 3.48 -3.44; Mo -2.96 4.13 -1.00; Mo -1.45 -1.16 4.85; Mo -4.66 1.72 -1.60; Mo 3.11 -2.93 3.04; Mo -1.93 -1.53 -4.65; Mo -0.51 3.79 3.63; Mo 2.31 -4.61 1.32; Mo 3.07 1.35 4.15; Mo 4.81 -0.52 2.43; Mo -5.45 0.01 0.10; Mo 2.21 3.80 3.64; Mo -3.14 -4.61 1.33; Mo 3.51 -1.52 -4.63; Mo -3.77 3.47 -3.43; Mo -3.24 3.79 3.63; Mo 4.00 -1.16 4.86; Mo -4.18 -1.16 4.86; Mo 0.79 2.75 -5.91; Mo -1.05 0.26 -6.50; Mo -0.54 -3.66 5.48; Mo -1.05 -4.02 -5.24; Mo -0.57 0.62 6.66; Mo 6.21 -2.54 -0.18; Mo 1.67 0.26 -6.50; Mo -5.11 1.34 4.16; Mo -4.67 -1.53 -4.65; Mo -1.93 2.75 -5.91; Mo 1.68 -4.02 -5.24; Mo 5.30 -3.30 -2.73; Mo 2.18 -3.66 5.47; Mo 1.28 3.11 6.07; Mo 5.05 -4.60 1.33; Mo -1.44 3.10 6.07; Mo -5.59 0.97 -4.05; Mo 2.16 0.62 6.66; Mo -5.68 4.12 -0.99; Mo 5.85 -2.92 3.04; Mo -3.27 -3.66 5.48; Mo 3.52 2.74 -5.91; Mo -0.13 -2.24 -7.10; Mo -3.29 0.62 6.67; Mo -3.78 0.26 -6.50; Mo 0.37 -1.89 7.34; Mo 4.40 0.26 -6.50; Mo 2.60 -2.24 -7.10; Mo 4.40 -4.02 -5.24; Mo -2.36 -1.89 7.34; Mo -5.97 3.81 3.65; Mo -2.86 -2.25 -7.11; Mo -4.16 3.10 6.07; Mo -4.66 2.74 -5.91; Mo -6.50 3.47 -3.43; Mo 3.09 -1.89 7.34; Mo 4.92 -3.67 5.48; Mo 4.89 0.62 6.67; Mo -0.10 2.02 -8.43; Mo 0.35 2.39 8.53; Mo 0.76 -0.43 -8.94; Mo -1.04 4.53 -7.72; Mo 2.63 2.03 -8.43; Mo 1.69 4.53 -7.73; Mo -2.83 2.02 -8.43; Mo 1.25 -4.38 7.93; Mo 5.32 -2.24 -7.11; Mo -1.97 -0.43 -8.94; Mo -2.38 2.39 8.53; Mo -1.48 -4.38 7.93; Mo 1.26 -0.11 9.15; Mo -1.47 -0.11 9.15; Mo 3.08 2.40 8.53; Mo 5.82 -1.89 7.34; Mo 3.48 -0.43 -8.94; Mo -6.90 3.11 6.08; Mo -3.76 4.53 -7.72; Mo 7.14 -4.02 -5.25; Mo 3.97 -4.38 7.93; Mo 3.99 -0.11 9.15; Mo -4.20 -0.11 9.15; Mo -1.05 -2.98 -9.56; Mo -4.70 -0.43 -8.94; Mo 1.68 -2.98 -9.56; Mo -0.54 -2.61 9.85; Mo -5.11 2.40 8.53; Mo -5.56 2.02 -8.43; Mo 2.19 -2.61 9.86; Mo -3.78 -2.98 -9.55; Mo -3.27 -2.61 9.86; Mo 0.89 3.89 -10.18; Mo 4.40 -2.98 -9.55; Mo -1.84 3.89 -10.18; Mo -6.49 4.53 -7.73; Mo -1.02 1.26 -10.99; Mo -0.59 1.65 10.98; Mo 1.71 1.26 -10.99; Mo 1.22 4.21 10.37; Mo 6.70 -4.38 7.93; Mo -1.50 4.20 10.37; Mo 2.14 1.65 10.98; Mo 4.92 -2.61 9.86; Mo -0.25 -1.29 -11.27; Mo -3.31 1.65 10.98; Mo 2.47 -1.29 -11.27; Mo 0.44 -0.75 11.60; Mo -3.75 1.26 -10.99; Mo -2.98 -1.29 -11.27; Mo -4.57 3.89 -10.18; Mo -2.29 -0.75 11.60; Mo 4.44 1.26 -10.99; Mo -4.23 4.20 10.37; Mo 3.16 -0.75 11.60; Mo 5.20 -1.29 -11.27; Mo -6.04 1.65 10.98; Mo -5.02 -0.75 11.60; Mo 1.25 -3.38 12.42; Mo 0.20 3.35 -12.51; Mo -1.48 -3.38 12.42; Mo -7.29 3.89 -10.18; Mo -6.96 4.20 10.37; Mo -2.53 3.35 -12.51; Mo 2.93 3.35 -12.51; Mo 3.98 -3.38 12.42; Mo -5.26 3.35 -12.51; Mo 6.71 -3.38 12.42"}, "run_times": ["relaxations with the learned potential PET-MAD, which propose the guest's sites, 3 runs (128 to 160 atoms): 111 to 286 s each on 16 vCPUs (AMD EPYC).", "r²SCAN relaxation, 15 runs (128 to 161 atoms): 177 to 1,389 s each on 8 vCPUs (AMD EPYC, Intel Xeon).", "r²SCAN single point, with a search for lower electronic states, in the DFT code, 10 runs (128 to 161 atoms): 340 to 5,166 s each on 16 vCPUs (AMD EPYC, AMD EPYC 9R45, Intel Xeon, Intel Xeon 6975P-C).", "r²SCAN single point, with a search for lower electronic states, in the DFT code, 2 runs (128 to 160 atoms): 34 to 69 s each on one H200.", "PBEsol stresses of the perfect crystal, for its lattice, in the DFT code (1 atoms): 5 s on 16 vCPUs (AMD EPYC).", "PBEsol single point, with a search for lower electronic states, in the DFT code, 3 runs (128 to 160 atoms): 20 to 32 s each on one H200.", "PBEsol single point, with a search for lower electronic states, in the DFT code, 2 runs (128 to 160 atoms): 144 to 955 s each on 16 vCPUs (AMD EPYC, Intel Xeon).", "RPBE stresses of the perfect crystal, for its lattice, in the DFT code (1 atoms): 4 s on 16 vCPUs (AMD EPYC).", "RPBE single point, with a search for lower electronic states, in the DFT code, 3 runs (128 to 160 atoms): 16 to 28 s each on one H200.", "RPBE single point, with a search for lower electronic states, in the DFT code, 2 runs (128 to 160 atoms): 100 to 1,241 s each on 16 vCPUs (AMD EPYC, Intel Xeon).", "r²SCAN relaxation, 5 runs (160 to 161 atoms): 354 to 1,069 s each on 16 vCPUs (AMD EPYC, Intel Xeon).", "PBEsol single point, with a search for lower electronic states, in the DFT code (160 atoms): 32 s on one H100.", "RPBE single point, with a search for lower electronic states, in the DFT code (160 atoms): 30 s on one H100."]}